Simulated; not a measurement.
{"material": "I4/mmm Ca₂ZnN₂(110) on Pmc2₁ AlGaN₂(010) [wurtzite (10-10)]", "family": "junctions of semiconductors and insulators", "design": {"substrate": "AlGaN2", "film": "Ca2ZnN2", "fit": 1}, "method": "One abrupt interface between two stoichiometric slabs in vacuum, at 0 K, with the film strained to the substrate. Indices are on the axes of each space group's standard setting. Each crystal was relaxed beforehand in r²SCAN+rVV10 in VASP. The learned potential PET-MAD ranked its faces and endings, and with D3 chose the arrangement, and but for magnetic metals and some other magnets set the film's thinning and inner displacements and each slab's far face, which DFT holds as they are. r²SCAN+rVV10 in our DFT code (PAW, 480 eV, dipole correction) relaxed up to 6 Å on each side of the interface, and the same atoms of each slab alone, for up to three pairs of endings. The values are those of the pair with the highest work of separation less the cost of its two cuts, which is the potential's less what the bare slabs gain in DFT. Band edges are those of the unstrained bulk crystals in HSE06, plus any spin–orbit shift from r²SCAN in VASP, lined up by the atoms' potentials in each slab's middle, and followed to the interface along any field there.", "check_against_measurements": {"summary": "The valence offsets were compared with published measurements on 103 pairs, whatever face was measured, and the conduction offsets on 40, many of them derived from measured gaps. They were 0.91 and 0.93 eV off (root mean square). Half of the valence offsets were within 0.38 eV, but 19 missed by over 1 eV, and the worst by 3.9 eV. Sorted afterwards, those with a face that is said to be made neutral by a partly filled plane, or with a warning of a field, did no better than predicting no change, and those with a gap of over 6 eV were about 1.2 eV off. The work and the dipole are unchecked. About a fifth of the library was added after this comparison: most of its magnets, ordered alloys and semimetals, every crystal of over 24 atoms, and those with Pr, Nd or a noble gas.", "properties": {"valence offset": {"bar": "missed, with a mean error in a change of 0.92 eV, against a bar of 0.35 and 1.76 for predicting no change", "least_change_taken_as_resolved": "0.95 eV"}, "conduction offset": {"bar": "missed, with a mean error in a change of 0.70 eV, against a bar of 0.35 and 1.42 for predicting no change", "least_change_taken_as_resolved": "0.95 eV"}}}, "known_limit": "Our DFT code often warns that a k-mesh, which is shifted off Γ, lacks the crystal's symmetry. For 107 bulk crystals with that warning, the HSE06 gaps were within 0.1 eV of VASP's. Its effect on the slabs is untested.", "warnings": ["Under this face, AlGaN₂'s ordered cell has planes with unlike shares of Ga and Al, where a random alloy's are alike. So its bare levels and the values belong to this ordering and ending, and needn't be the alloy's.", "AlGaN₂ is a small ordered cell, which stands for a crystal whose mixed atoms are usually disordered. Its gap and band edges may differ from a random one's by a few tenths of an eV.", "Nothing tests how far the two crystals would react in time, or whether this interface could be grown. Other faces, endings or oxygen contents can give very different values."], "substrate": {"formula": "AlGaN2", "space_group": "Pmc2_1", "lattice_lengths_A": [3.141, 5.435, 5.088], "face": "(010)", "cells_in_the_ending": 1, "outer_planes_before_relaxing": "GaN, AlN at 0.9 Å, AlN at 2.7 Å", "on_the_relaxed_bare_face": "each element's outermost atom lies at a depth of 0.0 Å for N, 0.2 Å for Ga and 0.8 Å for Al", "hse06_gap_eV": 4.39, "r2scan_rvv10_gap_without_spin_orbit_coupling_eV": 3.55, "spin_orbit_coupling_included": true, "bare_ionisation_energy_eV": 6.84, "bare_electron_affinity_eV": 2.45}, "film": {"formula": "Ca2ZnN2", "space_group": "I4/mmm", "lattice_lengths_A": [3.563, 3.563, 12.53], "face": "(110)", "cells_in_the_ending": 1, "outer_planes_before_relaxing": "Ca₂ZnN₂, Ca₂ZnN₂ at 2.5 Å", "on_the_relaxed_bare_face": "each element's outermost atom lies at a depth of 0.0 Å for Zn, 0.1 Å for Ca and 0.1 Å for N", "note": "The lattice lengths are the unstrained crystal's, and the bare levels the strained film's.", "hse06_gap_eV": 1.6, "r2scan_rvv10_gap_without_spin_orbit_coupling_eV": 0.94, "spin_orbit_coupling_included": true, "bare_ionisation_energy_eV": 4.17, "bare_electron_affinity_eV": 2.57}, "fit": "2 cells of Ca₂ZnN₂(110) on 4 of AlGaN₂(010), with [1-10] along [001], in 63.9 Å² and 218 atoms; the film is strained by +1.0% and +0.3% in the plane and −0.1% along its normal", "values": {"valence_offset_eV": 0.4, "conduction_offset_eV": -2.39, "work_of_separation_J_per_m2": 1.25, "shortest_distance_across_A": 2.19, "interface_dipole_eV": -2.27, "alignment": "straddling (type I), with the lower conduction edge in Ca₂ZnN₂ and the higher valence edge in Ca₂ZnN₂"}, "standard_errors": {}, "definitions": {"valence_offset_eV": "The film's valence edge less the substrate's.", "conduction_offset_eV": "The film's conduction edge less the substrate's.", "work_of_separation_J_per_m2": "The energy to part the interface into two relaxed slabs, with the film still strained.", "shortest_distance_across_A": "The shortest distance between an atom of the substrate and one of the film.", "interface_dipole_eV": "How far joining raises the film's levels against the substrate's, from where a common vacuum level puts them."}, "search": ["the learned potential PET-MAD, with D3's dispersion, relaxed 32 placings, and has a work of separation of 1.39 J/m² for this one", "AlGaN₂ ends, before relaxing and in one cell of its face, in GaN, AlN at 0.9 Å, AlN at 2.7 Å", "Ca₂ZnN₂ ends, before relaxing and in one cell of its face, in Ca₂ZnN₂, Ca₂ZnN₂ at 2.5 Å", "AlGaN₂'s indices are on its ordered cell's axes, and its (010) is the (10-10) face of its parent wurtzite"], "other_endings": [], "bonding": "shortest distance across 2.19 Å (N–Ga, the film's atom first); contacts within 1.17 times their covalent radii and 0.7 Å of both atoms' shortest: N–Ga 3.1 per nm² at 2.19 Å, Ca–N 6.3 per nm² at 2.36–2.45 Å, Ca–Ga 3.1 per nm² at 2.76 Å, Zn–Ga 3.1 per nm² at 2.79 Å", "structure": {"cell_A": [[0.0, 5.088, 0.0], [-12.566, 0.0, 0.0], [0.0, 0.0, 56.0]], "symbols": "Ga N Al N N Al N Ga Ga N Al N N Al N Ga Ga N Al N N Al N Ga Ga N Al N N Al N Ga Ga N Al N N Al N Ga Ga N Al N N Al N Ga Ga N Al N N Al N Ga Ga N Al N N Al N Ga Ga N Al N N Al N Ga Ga N Al N N Al N Ga Ga N Al N N Al N Ga Ga N Al N N Al N Ga Ga N Al N N Al N Ga Ga N Al N N Al N Ga Ga N Al N N Al N Ga Ga N Al N N Al N Ga Ca Ca Zn N N Ca Ca Zn N N Ca Ca Zn N N Ca Ca Zn N N Ca Ca Zn N N Ca Ca Zn N N Ca Ca Zn N N Ca Ca Zn N N Ca Ca Zn N N Ca Ca Zn N N Ca Ca Zn N N Ca Ca Zn N N Ca Ca Zn N N Ca Ca Zn N N Ca Ca Zn N N Ca Ca Zn N N Ca Ca Zn N N Ca Ca Zn N N", "substrate_atoms": 128, "positions_from_the_learned_potential_A": [[-9.42, 0.17, 7.21], [-9.42, 1.96, 6.99], [-7.85, 2.53, 7.76], [-7.85, 4.42, 7.86], [-7.85, 1.89, 9.6], [-7.85, 0.01, 9.68], [-9.42, 4.5, 10.51], [-9.42, 2.53, 10.53], [-9.42, 0.0, 12.37], [-9.42, 1.96, 12.39], [-7.85, 2.54, 13.27], [-7.85, 4.43, 13.3], [-7.85, 1.89, 15.03], [-7.85, 0.0, 15.07], [-9.42, 4.51, 15.94], [-9.42, 2.55, 15.97], [-9.42, 0.0, 17.8], [-9.42, 1.96, 17.83], [-7.85, 2.54, 18.7], [-7.85, 4.43, 18.74], [-7.85, 1.89, 20.47], [-7.85, 0.0, 20.5], [-9.42, 4.51, 21.38], [-9.42, 2.55, 21.4], [-9.44, 5.06, 23.23], [-9.42, 1.93, 23.26], [-7.85, 2.55, 24.12], [-7.86, 4.44, 24.12], [-7.8, 1.89, 25.9], [-7.89, 5.06, 25.9], [-9.4, 4.25, 26.76], [-9.42, 2.32, 26.77], [-6.28, 0.17, 7.21], [-6.28, 1.96, 6.99], [-4.71, 2.53, 7.76], [-4.71, 4.42, 7.86], [-4.71, 1.89, 9.6], [-4.71, 0.01, 9.68], [-6.28, 4.5, 10.51], [-6.28, 2.53, 10.53], [-6.28, 0.0, 12.37], [-6.28, 1.96, 12.39], [-4.71, 2.54, 13.27], [-4.71, 4.43, 13.3], [-4.71, 1.89, 15.03], [-4.71, 0.0, 15.07], [-6.28, 4.51, 15.94], [-6.28, 2.55, 15.97], [-6.28, 0.0, 17.8], [-6.28, 1.96, 17.83], [-4.71, 2.54, 18.7], [-4.71, 4.43, 18.74], [-4.71, 1.89, 20.47], [-4.71, 0.0, 20.5], [-6.28, 4.51, 21.38], [-6.28, 2.55, 21.4], [-6.29, 0.03, 23.23], [-6.27, 1.99, 23.27], [-4.71, 2.64, 24.16], [-4.71, 4.53, 24.15], [-4.71, 2.1, 26.0], [-4.71, 0.2, 25.92], [-6.29, 4.75, 26.71], [-6.33, 2.89, 26.81], [-3.14, 0.17, 7.21], [-3.14, 1.96, 6.99], [-1.57, 2.53, 7.76], [-1.57, 4.42, 7.86], [-1.57, 1.89, 9.6], [-1.57, 0.01, 9.68], [-3.14, 4.5, 10.51], [-3.14, 2.53, 10.53], [-3.14, 0.0, 12.37], [-3.14, 1.96, 12.39], [-1.57, 2.54, 13.27], [-1.57, 4.43, 13.3], [-1.57, 1.89, 15.03], [-1.57, 0.0, 15.07], [-3.14, 4.51, 15.94], [-3.14, 2.55, 15.97], [-3.14, 0.0, 17.8], [-3.14, 1.96, 17.83], [-1.57, 2.54, 18.7], [-1.57, 4.43, 18.74], [-1.57, 1.89, 20.47], [-1.57, 0.0, 20.5], [-3.14, 4.51, 21.38], [-3.14, 2.55, 21.4], [-3.14, 0.03, 23.23], [-3.16, 1.99, 23.27], [-1.57, 2.55, 24.12], [-1.57, 4.44, 24.12], [-1.63, 1.89, 25.89], [-1.54, 5.07, 25.9], [-3.14, 4.75, 26.71], [-3.1, 2.89, 26.81], [-0.0, 0.17, 7.21], [-12.57, 1.96, 6.99], [-10.99, 2.53, 7.76], [-10.99, 4.42, 7.86], [-11.0, 1.89, 9.6], [-11.0, 0.01, 9.68], [-0.0, 4.5, 10.51], [-0.0, 2.53, 10.53], [0.0, 0.0, 12.37], [0.0, 1.96, 12.39], [-11.0, 2.54, 13.27], [-11.0, 4.43, 13.3], [-11.0, 1.89, 15.03], [-11.0, 0.0, 15.07], [0.0, 4.51, 15.94], [0.0, 2.55, 15.97], [0.0, 0.0, 17.8], [0.0, 1.96, 17.83], [-11.0, 2.54, 18.7], [-11.0, 4.43, 18.74], [-11.0, 1.89, 20.47], [-11.0, 0.0, 20.5], [0.0, 4.51, 21.38], [0.0, 2.55, 21.4], [-12.55, 5.06, 23.23], [-0.01, 1.93, 23.26], [-10.99, 2.47, 24.13], [-11.0, 4.35, 24.14], [-11.0, 1.67, 25.89], [-11.0, 4.85, 25.98], [-0.02, 4.26, 26.75], [-0.01, 2.32, 26.77], [-6.83, 0.99, 48.91], [-8.89, 3.54, 48.91], [-11.0, 0.99, 49.01], [-9.17, 0.99, 48.9], [-6.55, 3.53, 48.9], [-6.76, 3.54, 46.44], [-8.96, 0.99, 46.44], [-11.0, 3.54, 46.47], [-9.17, 3.54, 46.46], [-6.55, 0.99, 46.47], [-6.77, 1.01, 43.96], [-8.93, 3.52, 43.96], [-11.0, 0.99, 43.96], [-9.17, 1.01, 43.95], [-6.54, 3.52, 43.96], [-6.77, 3.55, 41.44], [-8.93, 0.98, 41.44], [-11.0, 3.53, 41.44], [-9.17, 3.56, 41.44], [-6.54, 0.97, 41.44], [-6.77, 1.01, 38.92], [-8.93, 3.52, 38.92], [-11.0, 0.99, 38.92], [-9.17, 1.01, 38.92], [-6.54, 3.52, 38.92], [-6.77, 3.55, 36.41], [-8.93, 0.98, 36.4], [-11.0, 3.53, 36.4], [-9.17, 3.56, 36.4], [-6.54, 0.97, 36.4], [-6.77, 1.01, 33.89], [-8.93, 3.52, 33.89], [-11.0, 0.99, 33.89], [-9.17, 1.01, 33.88], [-6.54, 3.52, 33.89], [-6.76, 3.47, 31.43], [-8.93, 1.08, 31.41], [-11.0, 3.63, 31.41], [-9.17, 3.67, 31.42], [-6.55, 0.84, 31.35], [-6.83, 0.8, 28.83], [-8.87, 3.78, 29.02], [-11.0, 1.28, 28.88], [-9.19, 1.47, 28.8], [-6.52, 3.1, 28.94], [-0.55, 3.54, 48.91], [-2.6, 0.99, 48.91], [-4.72, 3.54, 49.01], [-2.89, 3.54, 48.9], [-0.27, 0.99, 48.9], [-0.48, 0.99, 46.44], [-2.67, 3.53, 46.44], [-4.72, 0.99, 46.47], [-2.89, 1.0, 46.46], [-0.26, 3.53, 46.47], [-0.49, 3.55, 43.96], [-2.65, 0.98, 43.96], [-4.71, 3.53, 43.96], [-2.88, 3.56, 43.95], [-0.26, 0.97, 43.96], [-0.49, 1.01, 41.44], [-2.65, 3.52, 41.44], [-4.71, 0.99, 41.44], [-2.88, 1.01, 41.44], [-0.26, 3.52, 41.44], [-0.49, 3.55, 38.92], [-2.65, 0.98, 38.92], [-4.71, 3.53, 38.92], [-2.88, 3.56, 38.92], [-0.26, 0.97, 38.92], [-0.49, 1.01, 36.41], [-2.65, 3.52, 36.4], [-4.71, 0.99, 36.4], [-2.88, 1.01, 36.4], [-0.26, 3.52, 36.4], [-0.49, 3.55, 33.89], [-2.65, 0.98, 33.89], [-4.71, 3.53, 33.89], [-2.88, 3.56, 33.88], [-0.26, 0.97, 33.89], [-0.49, 1.08, 31.42], [-2.67, 3.47, 31.43], [-4.71, 0.88, 31.33], [-2.87, 0.85, 31.35], [-0.26, 3.66, 31.42], [-0.55, 3.78, 29.02], [-2.6, 0.8, 28.83], [-4.71, 3.25, 29.06], [-2.91, 3.1, 28.94], [-0.24, 1.47, 28.79]], "relaxed_positions_A": [[-9.42, 0.17, 7.21], [-9.42, 1.96, 6.99], [-7.85, 2.53, 7.76], [-7.85, 4.42, 7.86], [-7.85, 1.89, 9.6], [-7.85, 0.01, 9.68], [-9.42, 4.5, 10.51], [-9.42, 2.53, 10.53], [-9.42, 0.0, 12.37], [-9.42, 1.96, 12.39], [-7.85, 2.54, 13.27], [-7.85, 4.43, 13.3], [-7.85, 1.89, 15.03], [-7.85, 0.0, 15.07], [-9.42, 4.51, 15.94], [-9.42, 2.55, 15.97], [-9.42, 0.0, 17.8], [-9.42, 1.96, 17.83], [-7.85, 2.54, 18.7], [-7.85, 4.43, 18.74], [-7.85, 1.89, 20.47], [-7.85, 0.0, 20.5], [-9.42, 4.51, 21.38], [-9.42, 2.55, 21.4], [-9.44, 5.05, 23.23], [-9.42, 1.93, 23.26], [-7.85, 2.55, 24.12], [-7.86, 4.43, 24.13], [-7.79, 1.89, 25.91], [-7.88, 5.07, 25.9], [-9.4, 4.26, 26.77], [-9.42, 2.33, 26.75], [-6.28, 0.17, 7.21], [-6.28, 1.96, 6.99], [-4.71, 2.53, 7.76], [-4.71, 4.42, 7.86], [-4.71, 1.89, 9.6], [-4.71, 0.01, 9.68], [-6.28, 4.5, 10.51], [-6.28, 2.53, 10.53], [-6.28, 0.0, 12.37], [-6.28, 1.96, 12.39], [-4.71, 2.54, 13.27], [-4.71, 4.43, 13.3], [-4.71, 1.89, 15.03], [-4.71, 0.0, 15.07], [-6.28, 4.51, 15.94], [-6.28, 2.55, 15.97], [-6.28, 0.0, 17.8], [-6.28, 1.96, 17.83], [-4.71, 2.54, 18.7], [-4.71, 4.43, 18.74], [-4.71, 1.89, 20.47], [-4.71, 0.0, 20.5], [-6.28, 4.51, 21.38], [-6.28, 2.55, 21.4], [-6.28, 0.03, 23.23], [-6.27, 1.99, 23.28], [-4.71, 2.64, 24.16], [-4.71, 4.52, 24.16], [-4.71, 2.1, 26.01], [-4.71, 0.19, 25.92], [-6.28, 4.76, 26.72], [-6.32, 2.89, 26.8], [-3.14, 0.17, 7.21], [-3.14, 1.96, 6.99], [-1.57, 2.53, 7.76], [-1.57, 4.42, 7.86], [-1.57, 1.89, 9.6], [-1.57, 0.01, 9.68], [-3.14, 4.5, 10.51], [-3.14, 2.53, 10.53], [-3.14, 0.0, 12.37], [-3.14, 1.96, 12.39], [-1.57, 2.54, 13.27], [-1.57, 4.43, 13.3], [-1.57, 1.89, 15.03], [-1.57, 0.0, 15.07], [-3.14, 4.51, 15.94], [-3.14, 2.55, 15.97], [-3.14, 0.0, 17.8], [-3.14, 1.96, 17.83], [-1.57, 2.54, 18.7], [-1.57, 4.43, 18.74], [-1.57, 1.89, 20.47], [-1.57, 0.0, 20.5], [-3.14, 4.51, 21.38], [-3.14, 2.55, 21.4], [-3.14, 0.03, 23.23], [-3.16, 1.99, 23.28], [-1.58, 2.55, 24.12], [-1.57, 4.43, 24.13], [-1.63, 1.89, 25.91], [-1.54, 5.07, 25.9], [-3.14, 4.76, 26.72], [-3.1, 2.89, 26.8], [-0.0, 0.17, 7.21], [-12.57, 1.96, 6.99], [-10.99, 2.53, 7.76], [-10.99, 4.42, 7.86], [-11.0, 1.89, 9.6], [-11.0, 0.01, 9.68], [-0.0, 4.5, 10.51], [-0.0, 2.53, 10.53], [0.0, 0.0, 12.37], [0.0, 1.96, 12.39], [-11.0, 2.54, 13.27], [-11.0, 4.43, 13.3], [-11.0, 1.89, 15.03], [-11.0, 0.0, 15.07], [0.0, 4.51, 15.94], [0.0, 2.55, 15.97], [0.0, 0.0, 17.8], [0.0, 1.96, 17.83], [-11.0, 2.54, 18.7], [-11.0, 4.43, 18.74], [-11.0, 1.89, 20.47], [-11.0, 0.0, 20.5], [0.0, 4.51, 21.38], [0.0, 2.55, 21.4], [-12.55, 5.05, 23.23], [-0.01, 1.93, 23.26], [-11.0, 2.47, 24.12], [-11.0, 4.35, 24.15], [-11.0, 1.67, 25.89], [-11.0, 4.84, 25.98], [-0.02, 4.26, 26.77], [-0.01, 2.33, 26.75], [-6.83, 1.01, 48.94], [-8.89, 3.55, 48.94], [-11.01, 1.01, 49.04], [-9.18, 1.01, 48.93], [-6.55, 3.54, 48.93], [-6.76, 3.55, 46.47], [-8.96, 1.0, 46.47], [-11.0, 3.55, 46.5], [-9.17, 3.55, 46.49], [-6.55, 1.0, 46.5], [-6.78, 1.02, 43.99], [-8.93, 3.53, 43.99], [-11.0, 1.0, 43.99], [-9.17, 1.03, 43.98], [-6.54, 3.53, 43.99], [-6.78, 3.56, 41.47], [-8.93, 0.99, 41.47], [-11.0, 3.55, 41.47], [-9.17, 3.57, 41.47], [-6.54, 0.99, 41.47], [-6.78, 1.02, 38.95], [-8.93, 3.53, 38.95], [-11.0, 1.0, 38.95], [-9.17, 1.03, 38.95], [-6.54, 3.53, 38.95], [-6.78, 3.56, 36.44], [-8.93, 0.99, 36.43], [-11.0, 3.55, 36.43], [-9.17, 3.57, 36.43], [-6.54, 0.99, 36.43], [-6.78, 1.02, 33.92], [-8.93, 3.53, 33.92], [-11.0, 1.0, 33.92], [-9.17, 1.03, 33.91], [-6.54, 3.53, 33.92], [-6.75, 3.48, 31.43], [-8.94, 1.1, 31.41], [-11.0, 3.65, 31.45], [-9.17, 3.68, 31.46], [-6.55, 0.86, 31.41], [-6.8, 0.81, 28.82], [-8.9, 3.79, 29.03], [-11.0, 1.26, 28.89], [-9.19, 1.46, 28.85], [-6.52, 3.11, 28.97], [-0.55, 3.55, 48.94], [-2.61, 1.01, 48.94], [-4.72, 3.55, 49.04], [-2.89, 3.55, 48.93], [-0.27, 1.0, 48.93], [-0.48, 1.01, 46.47], [-2.68, 3.55, 46.47], [-4.72, 1.01, 46.5], [-2.89, 1.01, 46.49], [-0.26, 3.55, 46.5], [-0.49, 3.56, 43.99], [-2.65, 0.99, 43.99], [-4.71, 3.55, 43.99], [-2.89, 3.57, 43.98], [-0.26, 0.99, 43.99], [-0.49, 1.02, 41.47], [-2.65, 3.53, 41.47], [-4.71, 1.0, 41.47], [-2.89, 1.03, 41.47], [-0.26, 3.53, 41.47], [-0.49, 3.56, 38.95], [-2.65, 0.99, 38.95], [-4.71, 3.55, 38.95], [-2.89, 3.57, 38.95], [-0.26, 0.99, 38.95], [-0.49, 1.02, 36.44], [-2.65, 3.53, 36.43], [-4.71, 1.0, 36.43], [-2.89, 1.03, 36.43], [-0.26, 3.53, 36.43], [-0.49, 3.56, 33.92], [-2.65, 0.99, 33.92], [-4.71, 3.55, 33.92], [-2.89, 3.57, 33.91], [-0.26, 0.99, 33.92], [-0.49, 1.1, 31.41], [-2.68, 3.48, 31.42], [-4.71, 0.9, 31.37], [-2.88, 0.87, 31.4], [-0.26, 3.67, 31.46], [-0.53, 3.79, 29.03], [-2.62, 0.81, 28.82], [-4.71, 3.28, 29.05], [-2.9, 3.11, 28.97], [-0.24, 1.46, 28.85]], "largest_force_eV_per_A": 0.02}, "run_times": ["structure search with the learned potential PET-MAD and D3 (218 atoms): 518 s on 16 vCPUs (AMD EPYC).", "r²SCAN+rVV10 potentials and edges of a bulk crystal in our DFT code, 2 runs (5 to 8 atoms): 5 to 7 s each on 16 vCPUs (AMD EPYC, Intel Xeon).", "HSE06 band edges of a bulk crystal in our DFT code, 2 runs (5 to 8 atoms): 6 to 7 s each on 16 vCPUs (AMD EPYC).", "r²SCAN+rVV10 relaxation of a slab in our DFT code, 3 runs (90 to 218 atoms): 106 to 690 s each on 16 vCPUs (AMD EPYC).", "r²SCAN+rVV10 single point of a slab in our DFT code, 3 runs (90 to 218 atoms): 52 to 194 s each on 16 vCPUs (AMD EPYC)."]}